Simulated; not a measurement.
{"property": "ideal tensile strength", "host": "SrF2", "host_structure": "fluorite-type", "load": "tension along [1 0 0]", "series": ["Ideal strengths of fluorite-type SrF2", "The ideal strength of fluorite-type crystals in tension along [1 0 0]"], "definition": "The crystal is stretched along [1 0 0], which is z, with its atoms and the other five stresses relaxed. The x axis is along [0 1 0]. The ideal strength is the first peak of the true stress against the engineering strain, along a path that keeps the cell's periodicity and the symmetry that the load leaves. It is an upper bound for a crystal with no defects, and real ones usually fail far below it.", "method": "r²SCAN, PBEsol and RPBE each relaxed the crystal and followed its own path, in VASP 6.6.1 (a patched build), in a cell of 3 atoms with 512 k-points and Gaussian smearing of 0.07 eV. All values are from plane waves to 600 eV and the PAW datasets Sr_sv_GW and F_GW_new. Stresses were corrected for the basis's Pulay stress. An optimiser of ours relaxed whatever the load's symmetry leaves free, until what was left should change the stress by about 1% or 0.02 GPa, though a point, even the peak, can be some 6% high where the crystal is about to give way. The highest point was then nudged, within that symmetry, and relaxed again more tightly. A fall of under 2% or 0.03 GPa isn't counted as a peak. The peak is the highest calculated point, so its strain can be off by half a step, and its stress can be about 2% low. HSE06 is a single point at r²SCAN's peak, on 125 k-points. Its stress is the slope of its energy along that path, with r²SCAN's change to the finer mesh added, so it only estimates its own peak. The runs had no spin. r²SCAN's path was tested near its highest stress, and further back if it was unstable there. The test took the phonons by finite displacements (Phonopy), at the 8 wavevectors of a supercell of 24 atoms with 16 k-points, and long waves in every direction from the elastic constants under that stress. It misses instabilities at other wavevectors, and any that has healed by that strain. Wavevectors are in the conventional cell's reciprocal vectors. A long wave's stiffness isn't given where a phonon at Γ is imaginary. Gaps are those on the k-mesh. There is no spin–orbit coupling, zero-point motion or temperature.", "known_errors": "On the cases calculated so far, the main method missed its check against published measurements, most of them taken from abstracts or at second hand: the limit in tension should be at least the strength of the best whiskers, nanowires and sheets, and was 2.4 times that at the median of 31 axes. But it was over 10% below in 5, mostly fcc metals along [1 1 0], whose measurements are themselves doubtful. Over all, the order was right in 84% of the pairs whose measurements differ by over 30%. In a sample of cases, a finer k-mesh with less smearing moved most peaks by under 1%, but several metals' by up to 7%. Where a curve pauses, the mesh can also decide whether that pause counts as the first peak, and so change the value severalfold. Single points in a second code, our DFT code, on the same structures gave most peak stresses within 2%, and all over 1 GPa within 6%. Where PBEsol's peak was estimated in the same way as HSE06's, as a test, it missed that functional's own by 1% at the median, but by over 10% in a few cases.", "peak_stress_GPa": {"r2SCAN": 35.0, "PBEsol": 34.1, "RPBE": 26.5, "HSE06": 34.1}, "agreement": "The methods span 8.5 GPa, or 26% of their mean size.", "strain_at_the_peak_percent": {"r2SCAN": 50.0, "PBEsol": 50.0, "RPBE": 47.5}, "how_the_path_ends": {"r2SCAN, PBEsol and RPBE": "The stress passes through a smooth peak."}, "earlier_instability": "In r²SCAN the path becomes unstable at about 15.4% strain and 15.5 GPa, which is 44% of its highest stress, by a soft phonon at q = (1, 0, 0). Beyond that the crystal would leave this path. It may fail there, or turn into a less symmetric form that carries more, which wasn't followed.", "peak_stress_over_modulus_under_this_load_r2SCAN": 0.346, "unstrained_crystal": {"space_group": "Fm-3m (225)", "conventional_cell_to_which_the_indices_refer": {"r2SCAN": {"a_ang": 5.789}, "PBEsol": {"a_ang": 5.761}, "RPBE": {"a_ang": 5.965}}, "modulus_under_this_load_from_the_elastic_constants_r2SCAN_GPa": 101, "the_same_from_a_parabola_through_the_path's_first_three_points_r2SCAN_GPa": 102, "structure_r2SCAN": {"cell_ang": [[2.894, 2.894, 0.0], [0.0, 2.894, 2.894], [2.894, 0.0, 2.894]], "atoms_ang": ["Sr 0.000 0.000 0.000", "F 1.447 1.447 1.447", "F 4.341 4.341 4.341"]}}, "path_r2SCAN": {"columns": ["strain_percent", "stress_GPa", "energy_meV_per_atom", "volume_change_percent", "strain_along_x_percent", "strain_along_y_percent", "the_F–F_bond_that_stretches_most_ang", "gap_eV"], "rows": ["0.0 | 0.0 | 0.0 | 0.0 | 0.0 | 0.0 | 2.894 | 7.6", "1.0 | 1.01 | 0.5 | 0.5 | -0.3 | -0.3 | 2.923 | 7.55", "2.5 | 2.51 | 3.1 | 1.1 | -0.7 | -0.7 | 2.967 | 7.47", "5.0 | 5.01 | 12.4 | 2.3 | -1.3 | -1.3 | 3.039 | 7.31", "7.5 | 7.53 | 27.7 | 3.5 | -1.9 | -1.9 | 3.111 | 7.11", "10.0 | 10.0 | 48.9 | 4.8 | -2.4 | -2.4 | 3.184 | 6.88", "12.5 | 12.6 | 75.9 | 6.2 | -2.8 | -2.8 | 3.256 | 6.64", "15.0 | 15.1 | 108.7 | 7.7 | -3.2 | -3.2 | 3.328 | 6.37", "17.5 | 17.5 | 147.0 | 9.3 | -3.5 | -3.5 | 3.401 | 6.1", "20.0 | 19.9 | 190.8 | 11.1 | -3.8 | -3.8 | 3.473 | 5.82", "22.5 | 22.2 | 239.9 | 13.0 | -4.0 | -4.0 | 3.546 | 5.53", "25.0 | 24.4 | 294.0 | 15.1 | -4.0 | -4.0 | 3.618 | 5.25", "27.5 | 26.4 | 352.9 | 17.1 | -4.1 | -4.1 | 3.69 | 4.96", "30.0 | 28.2 | 416.2 | 19.5 | -4.1 | -4.1 | 3.763 | 4.68", "32.5 | 29.8 | 483.6 | 22.2 | -4.0 | -4.0 | 3.835 | 4.41", "35.0 | 31.2 | 554.8 | 25.0 | -3.8 | -3.8 | 3.907 | 4.15", "37.5 | 32.3 | 629.3 | 28.2 | -3.4 | -3.4 | 3.98 | 3.9", "40.0 | 33.2 | 706.7 | 31.7 | -3.0 | -3.0 | 4.052 | 3.67", "42.5 | 34.0 | 786.8 | 35.1 | -2.6 | -2.6 | 4.124 | 3.44", "45.0 | 34.5 | 869.0 | 38.7 | -2.2 | -2.2 | 4.197 | 3.21", "47.5 | 34.9 | 953.2 | 42.5 | -1.7 | -1.7 | 4.269 | 3.0", "50.0 | 35.0 | 1038.8 | 46.7 | -1.1 | -1.1 | 4.341 | 2.8", "52.5 | 34.9 | 1125.6 | 51.1 | -0.5 | -0.5 | 4.414 | 2.61", "55.0 | 34.7 | 1213.2 | 55.7 | 0.2 | 0.2 | 4.486 | 2.43", "57.5 | 34.4 | 1301.5 | 60.4 | 0.9 | 0.9 | 4.559 | 2.26", "60.0 | 34.0 | 1390.0 | 65.4 | 1.7 | 1.7 | 4.631 | 2.09"]}, "tests_of_stability_r2SCAN": {"columns": ["strain_percent", "lowest_phonon", "stiffness_of_the_softest_long_wave_GPa"], "rows": ["10.0 | 2.61 THz at q = (0.5, 0.5, -0.5) | 22.4", "15.0 | 0.98 THz at q = (1, 0, 0) | 14.1", "17.5 | 2.16i THz at q = (1, 0, 0) | 9.8", "27.5 | 5.16i THz at q = (1, 0, 0) | –", "42.5 | 7.34i THz at q = (1, 0, 0) | –"]}, "path_PBEsol_strain_percent_and_stress_GPa": "0.0 -0.02; 1.0 0.98; 2.5 2.49; 5.0 4.97; 7.5 7.44; 10.0 9.92; 12.5 12.4; 15.0 14.9; 17.5 17.3; 20.0 19.6; 22.5 21.9; 25.0 23.9; 27.5 25.9; 30.0 27.7; 32.5 29.3; 35.0 30.6; 37.5 31.7; 40.0 32.4; 42.5 33.0; 45.0 33.6; 47.5 34.0; 50.0 34.1; 52.5 34.0; 55.0 33.8; 57.5 33.3", "path_RPBE_strain_percent_and_stress_GPa": "0.0 0.0; 1.0 0.9; 2.5 2.24; 5.0 4.44; 7.5 6.61; 10.0 8.74; 12.5 10.8; 15.0 12.8; 17.5 14.8; 20.0 16.6; 22.5 18.3; 25.0 19.9; 27.5 21.3; 30.0 22.6; 32.5 23.6; 35.0 24.5; 37.5 25.2; 40.0 25.8; 42.5 26.2; 45.0 26.4; 47.5 26.5; 50.0 26.5; 52.5 26.4; 55.0 26.2; 57.5 25.8", "at_the_highest_stress_r2SCAN": {"space_group": "I4/mmm (139)", "stresses_xx_yy_zz_yz_xz_xy_GPa_tension_positive": [0.0, 0.0, 35.0, 0.0, 0.0, 0.0], "bonds_in_the_cell_with_their_lengths_unstrained_and_here_ang": ["2 F–F: 2.89 to 4.34", "8 Sr–F: 2.51 to 2.97", "4 F–F: 2.89 to 2.86"], "structure": {"cell_ang": [[2.862, 2.862, 0.0], [0.0, 2.862, 4.341], [2.862, 0.0, 4.341]], "atoms_ang": ["Sr 0.000 0.000 0.000", "F 1.431 1.431 2.171", "F 4.293 4.293 6.512"]}}, "gaps_there_on_HSE06's_mesh_eV": {"HSE06": 4.04, "r2SCAN": 2.82}, "run_times": ["r²SCAN relaxation of the crystal, in VASP (3 atoms): 103 s on 16 vCPUs (AMD EPYC).", "r²SCAN relaxations along the path, in VASP (3 atoms): 634 s on 16 vCPUs (Intel Xeon).", "HSE06 single point at the peak, in VASP (3 atoms): 374 s on 32 vCPUs (AMD EPYC).", "r²SCAN single point at the peak, in VASP (3 atoms): 23 s on 16 vCPUs (AMD EPYC).", "r²SCAN phonons and stiffness of the unstrained crystal, in VASP (24 atoms): 442 s on 32 vCPUs (AMD EPYC).", "r²SCAN phonons and stiffness of the strained crystal, in VASP, 5 runs (24 atoms): 223 to 336 s each on 32 vCPUs (AMD EPYC).", "PBEsol relaxation of the crystal, in VASP (3 atoms): 14 s on 16 vCPUs (AMD EPYC).", "PBEsol relaxations along the path, in VASP (3 atoms): 320 s on 16 vCPUs (AMD EPYC).", "RPBE relaxation of the crystal, in VASP (3 atoms): 43 s on 16 vCPUs (AMD EPYC).", "RPBE relaxations along the path, in VASP (3 atoms): 308 s on 16 vCPUs (AMD EPYC)."]}